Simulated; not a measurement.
{"series": "Ordered monolayers: R = dodecyl; bare Ni(111); 5.50 molecules per nm²", "what_changes": "the head", "about": "These values are gathered from the members' own records, and the series may have further members that aren't given here. A pair of members is compared in the methods that have both. The methods disagree on it if two put it in opposite orders, each by more than any stated margin, and it's otherwise too close to tell if one is within that margin. Signs are counted likewise. A percentage is null where the mean size is within the margin. Agreement between methods doesn't show that they're right.", "quantities": [{"quantity": "the energy of the equation, per molecule, in eV", "methods_and_checks": ["Plane-wave PAW DFT in VASP 6.6.1, at 0 K with no vibrations. rev-vdW-DF2 relaxed the structures, and r²SCAN+rVV10, optB88-vdW and BEEF-vdW are single points on those. These calculations missed our marks against measured monolayers, as their changes of work function are off by 69 to 87%, mostly too negative, and their energies are unchecked. A second, harder search of 55 random layers found a packing over 0.1 eV lower for 3 of them, by up to 0.3 eV (16%). It moved their changes of work function, which depend strongly on the packing, by about 0.14 eV (12%) on average, and by up to 1.6 eV."], "members": [{"member": "R–COOH → RCOO* + ½ H₂", "rev-vdW-DF2": -1.75, "r²SCAN+rVV10": -2.11, "optB88-vdW": -2.3, "BEEF-vdW": -1.19}, {"member": "R–C≡CH → RCC* + ½ H₂", "rev-vdW-DF2": -2.76, "r²SCAN+rVV10": -2.91, "optB88-vdW": -3.03, "BEEF-vdW": -1.86}, {"member": "R–NH₂ → RNH₂*", "rev-vdW-DF2": -1.67, "r²SCAN+rVV10": -1.79, "optB88-vdW": -2.11, "BEEF-vdW": -1.04}, {"member": "R–SH → RS* + ½ H₂", "note": "The layer's relaxation hadn't ended, at a largest force of 0.09 eV/Å.", "rev-vdW-DF2": -2.62, "r²SCAN+rVV10": -2.78, "optB88-vdW": -3.0, "BEEF-vdW": -1.9}], "agreement": {"margin": 0.1, "all methods": {"on_each_member's_sign": {"agree": 4, "disagree": 0}, "on_each_pair's_order": {"agree": 4, "disagree": 0, "too_close_to_tell": 2}}, "r²SCAN+rVV10 against rev-vdW-DF2": {"on_each_member's_sign": {"agree": 4, "disagree": 0}, "on_each_pair's_order": {"agree": 5, "disagree": 0, "too_close_to_tell": 1}, "mean_difference": -0.198, "mean_absolute_difference_as_percent_of_the_mean_size": 9.0, "mean_absolute_difference_in_changes_between_members_as_percent_of_their_mean_size": 17.6}, "optB88-vdW against rev-vdW-DF2": {"on_each_member's_sign": {"agree": 4, "disagree": 0}, "on_each_pair's_order": {"agree": 4, "disagree": 0, "too_close_to_tell": 2}, "mean_difference": -0.41, "mean_absolute_difference_as_percent_of_the_mean_size": 18.6, "mean_absolute_difference_in_changes_between_members_as_percent_of_their_mean_size": 21.7}, "BEEF-vdW against rev-vdW-DF2": {"on_each_member's_sign": {"agree": 4, "disagree": 0}, "on_each_pair's_order": {"agree": 4, "disagree": 0, "too_close_to_tell": 2}, "mean_difference": 0.702, "mean_absolute_difference_as_percent_of_the_mean_size": 31.9, "mean_absolute_difference_in_changes_between_members_as_percent_of_their_mean_size": 26.8}}}, {"quantity": "the change of work function, in eV", "methods_and_checks": ["Plane-wave PAW DFT in VASP 6.6.1, at 0 K with no vibrations. rev-vdW-DF2 relaxed the structures, and r²SCAN+rVV10, optB88-vdW and BEEF-vdW are single points on those. These calculations missed our marks against measured monolayers, as their changes of work function are off by 69 to 87%, mostly too negative, and their energies are unchecked. A second, harder search of 55 random layers found a packing over 0.1 eV lower for 3 of them, by up to 0.3 eV (16%). It moved their changes of work function, which depend strongly on the packing, by about 0.14 eV (12%) on average, and by up to 1.6 eV."], "members": [{"member": "R–COOH → RCOO* + ½ H₂", "rev-vdW-DF2": -1.55, "r²SCAN+rVV10": -1.39, "optB88-vdW": -1.48, "BEEF-vdW": -1.34}, {"member": "R–C≡CH → RCC* + ½ H₂", "rev-vdW-DF2": -1.53, "r²SCAN+rVV10": -1.26, "optB88-vdW": -1.47, "BEEF-vdW": -1.33}, {"member": "R–NH₂ → RNH₂*", "rev-vdW-DF2": -3.43, "r²SCAN+rVV10": -3.29, "optB88-vdW": -3.39, "BEEF-vdW": -3.34}, {"member": "R–SH → RS* + ½ H₂", "note": "The layer's relaxation hadn't ended, at a largest force of 0.09 eV/Å.", "rev-vdW-DF2": -1.76, "r²SCAN+rVV10": -1.58, "optB88-vdW": -1.69, "BEEF-vdW": -1.55}], "agreement": {"margin": 0.3, "all methods": {"on_each_member's_sign": {"agree": 4, "disagree": 0}, "on_each_pair's_order": {"agree": 3, "disagree": 0, "too_close_to_tell": 3}}, "r²SCAN+rVV10 against rev-vdW-DF2": {"on_each_member's_sign": {"agree": 4, "disagree": 0}, "on_each_pair's_order": {"agree": 3, "disagree": 0, "too_close_to_tell": 3}, "mean_difference": 0.188, "mean_absolute_difference_as_percent_of_the_mean_size": 9.1, "mean_absolute_difference_in_changes_between_members_as_percent_of_their_mean_size": 6.9}, "optB88-vdW against rev-vdW-DF2": {"on_each_member's_sign": {"agree": 4, "disagree": 0}, "on_each_pair's_order": {"agree": 3, "disagree": 0, "too_close_to_tell": 3}, "mean_difference": 0.06, "mean_absolute_difference_as_percent_of_the_mean_size": 2.9, "mean_absolute_difference_in_changes_between_members_as_percent_of_their_mean_size": 1.7}, "BEEF-vdW against rev-vdW-DF2": {"on_each_member's_sign": {"agree": 4, "disagree": 0}, "on_each_pair's_order": {"agree": 3, "disagree": 0, "too_close_to_tell": 3}, "mean_difference": 0.178, "mean_absolute_difference_as_percent_of_the_mean_size": 8.6, "mean_absolute_difference_in_changes_between_members_as_percent_of_their_mean_size": 6.3}}}]}